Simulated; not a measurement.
{"formula": "YZrIr", "space_group": "Pnma", "property": "orbital make-up of the electronic states", "method": {"name": "r²SCAN, with Löwdin's projections of the states", "program": "our DFT code", "known_error": "In our tests on 61 crystals, our DFT code and VASP agreed within 0.05 eV on a centre and 1 point on a share nine times in ten, but another choice of orbitals often changes a share by 10 to 60% of itself, and typically moves a centre by 0.1 eV, or by 0.3 for an early metal's d and 0.7 for a metal's p."}, "notes": ["Our DFT code projects the states on free atoms' orbitals, made orthogonal by Löwdin's method, and our own script averages over energy, so counts and shares are approximate.", "A shell's centre is the mean energy of the middle 80% of its filled states, over all its element's atoms, and its marks are the means around their 10% and 90% points. Its count includes its share of the bonds, so a formally empty shell has one too.", "Energies are from the Fermi level, and states are counted down to −12 eV, or −17 for Y 4d and Zr 4d. A shell may have gaps between its marks, so its centre is a mean and needn't be a level. Weight in a distant band can pull a mark far out, and the centre too.", "Densities of states are of both spins, and are converged to about 5%, except beside narrow peaks and in dips. Those at the Fermi level are averaged over about 0.1 eV, so beside a steep edge they take in its tail.", "The rest of the states lies in shells that aren't named, such as most elements' outer s, or in no orbital, as between the atoms. Most metals' empty p shells aren't projected on, so their neighbours' counts and shares take in part of that weight.", "The d shell of Y is wide enough to take in part of the neighbours' states, so its weight in the filled states and at the Fermi level can be too high.", "These states are calculated without spin–orbit coupling, which would split Ir 5d."], "values": {"filled_shells": {"Y 4d": {"electrons_per_atom": 2.0, "centre_eV": -2.1, "lower_mark_eV": -4.1, "upper_mark_eV": -0.3}, "Zr 4d": {"electrons_per_atom": 3.1, "centre_eV": -2.19, "lower_mark_eV": -3.9, "upper_mark_eV": -0.3}, "Ir 5d": {"electrons_per_atom": 8.0, "centre_eV": -2.96, "lower_mark_eV": -3.7, "upper_mark_eV": -2.1}}, "states_at_the_fermi_level_per_eV_per_atom": 0.85, "mean_states_per_eV_per_atom_in_ranges_from_the_fermi_level": {"−1.5 to 0 eV": 0.69, "−0.3 to 0 eV": 0.83, "0 to 0.3 eV": 0.81, "0 to 1.5 eV": 0.77}, "shares_at_the_fermi_level_percent": {"Zr 4d": 39, "Y 4d": 30, "Ir 5d": 9, "the rest": 22}, "states_at_the_fermi_level_per_eV_per_atom_of_its_element": {"Y 4d": 0.76, "Zr 4d": 0.99, "Ir 5d": 0.22}}, "structure": {"cell": {"a": 7.062, "b": 4.589, "c": 8.288}, "sites": [["Y", "4c", 0.0133, 0.25, 0.1772], ["Zr", "4c", 0.1422, 0.25, 0.5769], ["Ir", "4c", 0.2706, 0.25, 0.9114]], "relaxed_in": "r²SCAN", "starting_structure": "a guess, made by putting other elements into another crystal's structure, and relaxing or resizing it with learned potentials"}, "ground_state": {"method": "r²SCAN", "program": "our DFT code", "energy_above_hull_meV_per_atom": 0, "magnetic_order": "none"}, "notes_on_the_results": {"notes": ["Within 1.5 eV of the Fermi level the density of states, per eV and atom and averaged over about 0.1 eV, is highest (1.26) at the upper end of that range. Within 1.5 eV of the Fermi level it is lowest (0.40) at +0.85 eV."]}, "run_times": {"this_property": ["Our DFT code, r²SCAN single point with density of states (12 atoms, 200 k-points, 1,120-point k-mesh for the density of states): 35 s on 16 vCPUs (AMD EPYC)."]}}